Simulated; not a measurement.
{"formula": "La4Rh", "space_group": "Pm", "property": "Bader charges", "method": {"name": "r²SCAN, with Bader's analysis of the density", "program": "our DFT code", "known_error": "In our tests on over 100 crystals, our DFT code's and VASP's mean charges of an element differed by 0.01 e in the median, and by about 0.3 e at most, in perchlorates, where our DFT code's match a calculation with all the electrons."}, "notes": ["Sites are numbered by element in the order of the structure's list, and are given only where an element's atoms differ by 0.05 e or more.", "A Bader charge is not an oxidation state: in a salt it's usually smaller, and in an alloy it also counts how the atoms share the space.", "Our own script averages the atoms' charges, and gives any maximum of the density on a bond between two like atoms of a non-metal or metalloid to those atoms.", "Electrons between the atoms, as in an electride, count as an atom's unless the density has a maximum there."], "caution": "The crystal's structure or ground state is in some doubt; see the notes after the results.", "values": {"mean_charges_e": {"La": 0.49, "Rh": -1.95}, "charges_of_unlike_sites_e": {"La1": 0.74, "La2": 0.71, "La3": 0.41, "La4": 0.32, "La5": 0.37, "La6": 0.36, "La7": 0.47, "La8": 0.65, "Rh1": -1.92, "Rh2": -1.94, "Rh3": -2.0}, "mean_basin_volumes_Å3": {"La": 34.0, "Rh": 30.5}}, "structure": {"cell": {"a": 6.635, "b": 10.325, "c": 7.3, "beta": 90.53}, "sites": [["La", "1a", 0, 0, 0], ["La", "1a", 0.193, 0, 0.5024], ["La", "1b", 0.5041, 0.5, 0.5572], ["La", "1b", 0.6864, 0.5, 0.0788], ["La", "2c", 0.0084, 0.3191, 0.7113], ["La", "2c", 0.1739, 0.3189, 0.2136], ["La", "2c", 0.5197, 0.1776, 0.8751], ["La", "2c", 0.6728, 0.1815, 0.3728], ["Rh", "1a", 0.4172, 0, 0.17], ["Rh", "1a", 0.7719, 0, 0.67], ["Rh", "1b", 0.9299, 0.5, 0.4173]], "relaxed_in": "r²SCAN", "starting_structure": "a guess, made by putting other elements into another crystal's structure, and relaxing or resizing it with learned potentials"}, "ground_state": {"method": "r²SCAN", "program": "our DFT code", "energy_above_hull_meV_per_atom": 21, "magnetic_order": "ferromagnetic", "kind_of_order_is_decided_in_this_method": false}, "notes_on_the_results": {"notes": ["The remaining notes are on the crystal's structure and ground state.", "The magnetic order is undecided, since the lowest states are too close to rank with confidence. DFT often gives a metal weak moments that the real one lacks, so this one's may not be real."]}, "run_times": {"this_property": ["Our DFT code, r²SCAN single point with Bader charges (15 atoms, 180 k-points, spin-polarised): 12 min on 16 vCPUs (Intel Xeon)."]}}